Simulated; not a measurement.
{"material": "R-3c ScBO₃(10-14) on P4₂/mnm MgF₂(100)", "family": "junctions of semiconductors and insulators", "design": {"substrate": "MgF2", "film": "ScBO3", "fit": 1}, "method": "One abrupt interface between two stoichiometric slabs in vacuum, at 0 K, with the film strained to the substrate. Indices are on the axes of each space group's standard setting. Each crystal was relaxed beforehand in r²SCAN+rVV10 in VASP. The learned potential PET-MAD ranked its faces and endings, and with D3 chose the arrangement, and but for magnetic metals and some other magnets set the film's thinning and inner displacements and each slab's far face, which DFT holds as they are. r²SCAN+rVV10 in our DFT code (PAW, 480 eV, dipole correction) relaxed up to 6 Å on each side of the interface, and the same atoms of each slab alone, for up to three pairs of endings. The values are those of the pair with the highest work of separation less the cost of its two cuts, which is the potential's less what the bare slabs gain in DFT. Band edges are those of the unstrained bulk crystals in HSE06, plus any spin–orbit shift from r²SCAN in VASP, lined up by the atoms' potentials in each slab's middle, and followed to the interface along any field there.", "check_against_measurements": {"summary": "The valence offsets were compared with published measurements on 103 pairs, whatever face was measured, and the conduction offsets on 40, many of them derived from measured gaps. They were 0.91 and 0.93 eV off (root mean square). Half of the valence offsets were within 0.38 eV, but 19 missed by over 1 eV, and the worst by 3.9 eV. Sorted afterwards, those with a face that is said to be made neutral by a partly filled plane, or with a warning of a field, did no better than predicting no change, and those with a gap of over 6 eV were about 1.2 eV off. The work and the dipole are unchecked. About a fifth of the library was added after this comparison: most of its magnets, ordered alloys and semimetals, every crystal of over 24 atoms, and those with Pr, Nd or a noble gas.", "properties": {"valence offset": {"bar": "missed, with a mean error in a change of 0.92 eV, against a bar of 0.35 and 1.76 for predicting no change", "least_change_taken_as_resolved": "0.95 eV"}, "conduction offset": {"bar": "missed, with a mean error in a change of 0.70 eV, against a bar of 0.35 and 1.42 for predicting no change", "least_change_taken_as_resolved": "0.95 eV"}}}, "known_limit": "Our DFT code often warns that a k-mesh, which is shifted off Γ, lacks the crystal's symmetry. For 107 bulk crystals with that warning, the HSE06 gaps were within 0.1 eV of VASP's. Its effect on the slabs is untested.", "warnings": ["Nothing tests how far the two crystals would react in time, or whether this interface could be grown. Other faces, endings or oxygen contents can give very different values."], "caution": "Some of these results are doubtful; see the notes after them.", "substrate": {"formula": "MgF2", "space_group": "P4_2/mnm", "lattice_lengths_A": [4.586, 4.586, 3.027], "face": "(100)", "cells_in_the_ending": 1, "outer_planes_before_relaxing": "F, Mg at 0.9 Å, F at 1.8 Å, F at 2.3 Å", "on_the_relaxed_bare_face": "each element's outermost atom lies at a depth of 0.0 Å for F and 1.0 Å for Mg", "hse06_gap_eV": 9.63, "r2scan_rvv10_gap_without_spin_orbit_coupling_eV": 8.14, "spin_orbit_coupling_included": false, "bare_ionisation_energy_eV": 11.62, "bare_electron_affinity_eV": 1.99}, "film": {"formula": "ScBO3", "space_group": "R-3c", "lattice_lengths_A": [4.764, 4.764, 15.254], "face": "(10-14)", "cells_in_the_ending": 1, "outer_planes_before_relaxing": "O₂, Sc₂B₂O₂ at 0.8 Å, O₂ at 1.6 Å, O₂ at 2.8 Å", "on_the_relaxed_bare_face": "each element's outermost atom lies at a depth of 0.0 Å for O, 0.7 Å for B and 0.9 Å for Sc", "note": "The lattice lengths are the unstrained crystal's, and the bare levels the strained film's.", "hse06_gap_eV": 6.32, "r2scan_rvv10_gap_without_spin_orbit_coupling_eV": 4.82, "spin_orbit_coupling_included": false, "bare_ionisation_energy_eV": 8.43, "bare_electron_affinity_eV": 2.11}, "fit": "2 cells of ScBO₃(10-14) on 5 of MgF₂(100), with [1-210] along [010], in 69.4 Å² and 260 atoms; the film is strained by +1.0% and −3.7% in the plane and +1.1% along its normal", "values": {"valence_offset_eV": 3.16, "conduction_offset_eV": -0.15, "work_of_separation_J_per_m2": 1.02, "shortest_distance_across_A": 2.02, "interface_dipole_eV": -0.03, "alignment": "straddling (type I), with the lower conduction edge in ScBO₃ and the higher valence edge in ScBO₃"}, "standard_errors": {}, "definitions": {"valence_offset_eV": "The film's valence edge less the substrate's.", "conduction_offset_eV": "The film's conduction edge less the substrate's.", "work_of_separation_J_per_m2": "The energy to part the interface into two relaxed slabs, with the film still strained.", "shortest_distance_across_A": "The shortest distance between an atom of the substrate and one of the film.", "interface_dipole_eV": "How far joining raises the film's levels against the substrate's, from where a common vacuum level puts them."}, "search": ["the learned potential PET-MAD, with D3's dispersion, relaxed 32 placings, and has a work of separation of 1.01 J/m² for this one", "MgF₂ ends, before relaxing and in one cell of its face, in F, Mg at 0.9 Å, F at 1.8 Å, F at 2.3 Å", "ScBO₃ ends, before relaxing and in one cell of its face, in O₂, Sc₂B₂O₂ at 0.8 Å, O₂ at 1.6 Å, O₂ at 2.8 Å"], "other_endings": [], "bonding": "shortest distance across 2.02 Å (O–Mg, the film's atom first); contacts within 1.17 times their covalent radii and 0.7 Å of both atoms' shortest: O–Mg 4.3 per nm² at 2.02–2.16 Å, Sc–F 7.2 per nm² at 2.07–2.41 Å", "structure": {"cell_A": [[0.0, 4.586, 0.0], [-15.133, 0.0, 0.0], [0.0, 0.0, 51.2]], "symbols": "F Mg F F Mg F F Mg F F Mg F F Mg F F Mg F F Mg F F Mg F F Mg F F Mg F F Mg F F Mg F F Mg F F Mg F F Mg F F Mg F F Mg F F Mg F F Mg F F Mg F F Mg F F Mg F F Mg F F Mg F F Mg F F Mg F F Mg F F Mg F F Mg F F Mg F F Mg F F Mg F F Mg F F Mg F F Mg F F Mg F F Mg F F Mg F F Mg F F Mg F O O Sc Sc B B O O O O O O Sc Sc B B O O O O O O Sc Sc B B O O O O O O Sc Sc B B O O O O O O Sc Sc B B O O O O O O Sc Sc B B O O O O O O Sc Sc B B O O O O O O Sc Sc B B O O O O O O Sc Sc B B O O O O O O Sc Sc B B O O O O O O Sc Sc B B O O O O O O Sc Sc B B O O O O O O Sc Sc B B O O O O O O Sc Sc B B O O O O", "substrate_atoms": 120, "positions_from_the_learned_potential_A": [[-12.11, 1.64, 6.78], [-10.59, 2.24, 7.76], [-12.11, 3.31, 8.6], [-10.59, 0.95, 9.22], [-12.11, 0.0, 10.1], [-10.59, 3.66, 10.98], [-12.11, 1.37, 11.5], [-10.59, 2.29, 12.4], [-12.11, 3.2, 13.31], [-10.59, 0.9, 13.79], [-12.11, 0.0, 14.7], [-10.59, 3.68, 15.6], [-12.11, 1.39, 16.09], [-10.59, 2.29, 16.99], [-12.11, 3.2, 17.9], [-10.59, 0.9, 18.38], [-12.11, 0.0, 19.28], [-10.59, 3.64, 20.09], [-12.11, 1.33, 20.68], [-10.59, 2.31, 21.47], [-12.09, 3.28, 22.24], [-10.68, 1.09, 22.98], [-12.02, 4.43, 23.76], [-10.43, 3.66, 24.49], [-9.08, 1.64, 6.78], [-7.57, 2.24, 7.76], [-9.08, 3.31, 8.6], [-7.57, 0.95, 9.22], [-9.08, 0.0, 10.1], [-7.57, 3.66, 10.98], [-9.08, 1.37, 11.5], [-7.57, 2.29, 12.4], [-9.08, 3.2, 13.31], [-7.57, 0.9, 13.79], [-9.08, 0.0, 14.7], [-7.57, 3.68, 15.6], [-9.08, 1.39, 16.09], [-7.57, 2.29, 16.99], [-9.08, 3.2, 17.9], [-7.57, 0.9, 18.38], [-9.08, 0.0, 19.28], [-7.56, 3.65, 20.13], [-9.05, 1.32, 20.74], [-7.54, 2.33, 21.56], [-9.08, 3.34, 22.25], [-7.57, 1.12, 23.13], [-9.15, 0.14, 23.62], [-7.97, 3.73, 24.71], [-6.05, 1.64, 6.78], [-4.54, 2.24, 7.76], [-6.05, 3.31, 8.6], [-4.54, 0.95, 9.22], [-6.05, 0.0, 10.1], [-4.54, 3.66, 10.98], [-6.05, 1.37, 11.5], [-4.54, 2.29, 12.4], [-6.05, 3.2, 13.31], [-4.54, 0.9, 13.79], [-6.05, 0.0, 14.7], [-4.54, 3.68, 15.6], [-6.05, 1.39, 16.09], [-4.54, 2.29, 16.99], [-6.05, 3.2, 17.9], [-4.54, 0.9, 18.38], [-6.05, 0.0, 19.28], [-4.54, 3.66, 20.21], [-6.03, 1.36, 20.75], [-4.54, 2.34, 21.71], [-6.12, 3.33, 22.47], [-4.61, 1.0, 23.22], [-6.18, 4.57, 24.04], [-4.73, 3.44, 24.72], [-3.03, 1.64, 6.78], [-1.51, 2.24, 7.76], [-3.03, 3.31, 8.6], [-1.51, 0.95, 9.22], [-3.03, 0.0, 10.1], [-1.51, 3.66, 10.98], [-3.03, 1.37, 11.5], [-1.51, 2.29, 12.4], [-3.03, 3.2, 13.31], [-1.51, 0.9, 13.79], [-3.03, 0.0, 14.7], [-1.51, 3.68, 15.6], [-3.03, 1.39, 16.09], [-1.51, 2.29, 16.99], [-3.03, 3.2, 17.9], [-1.51, 0.9, 18.38], [-3.03, 0.0, 19.28], [-1.51, 3.66, 20.22], [-3.04, 1.36, 20.79], [-1.53, 2.31, 21.68], [-3.02, 3.29, 22.59], [-1.44, 0.98, 23.17], [-3.05, 0.12, 24.1], [-1.51, 3.7, 24.84], [-0.0, 1.64, 6.78], [-13.62, 2.24, 7.76], [-0.0, 3.31, 8.6], [-13.62, 0.95, 9.22], [-0.0, 0.0, 10.1], [-13.62, 3.66, 10.98], [-15.13, 1.37, 11.5], [-13.62, 2.29, 12.4], [0.0, 3.2, 13.31], [-13.62, 0.9, 13.79], [0.0, 0.0, 14.7], [-13.62, 3.68, 15.6], [0.0, 1.39, 16.09], [-13.62, 2.29, 16.99], [0.0, 3.2, 17.9], [-13.62, 0.9, 18.38], [0.0, 0.0, 19.28], [-13.64, 3.64, 20.17], [-0.02, 1.35, 20.74], [-13.63, 2.24, 21.59], [-15.08, 3.18, 22.57], [-13.57, 0.84, 23.08], [-15.06, 4.51, 24.0], [-13.02, 3.06, 24.66], [-11.42, 0.19, 44.42], [-0.08, 1.65, 44.42], [-1.04, 3.14, 43.55], [-12.39, 3.29, 43.55], [-14.33, 0.94, 43.7], [-10.54, 0.9, 43.7], [-14.31, 4.14, 43.75], [-10.53, 2.29, 43.75], [-13.42, 1.56, 42.84], [-9.63, 0.28, 42.84], [-0.79, 2.56, 41.61], [-12.15, 3.87, 41.6], [-13.16, 0.95, 40.85], [-9.38, 0.89, 40.84], [-11.25, 3.19, 40.8], [-15.04, 3.24, 40.8], [-11.25, 1.83, 40.83], [-15.04, 0.01, 40.83], [-10.38, 3.87, 39.99], [-14.16, 2.57, 39.99], [-12.87, 0.26, 38.83], [-1.51, 1.58, 38.83], [-10.1, 3.22, 38.0], [-13.88, 3.22, 38.0], [-0.64, 0.92, 38.0], [-11.99, 0.93, 38.01], [-0.65, 4.14, 38.0], [-11.99, 2.3, 38.01], [-14.89, 1.58, 37.18], [-11.12, 0.27, 37.18], [-9.81, 2.56, 36.0], [-13.59, 3.87, 36.0], [-14.6, 0.92, 35.17], [-10.82, 0.93, 35.17], [-12.71, 3.21, 35.17], [-1.36, 3.22, 35.18], [-12.72, 1.84, 35.17], [-1.36, 0.0, 35.18], [-11.83, 3.88, 34.35], [-0.49, 2.56, 34.35], [-14.31, 0.26, 33.17], [-10.53, 1.58, 33.17], [-11.54, 3.22, 32.34], [-0.19, 3.22, 32.34], [-9.65, 0.92, 32.34], [-13.44, 0.93, 32.35], [-9.66, 4.14, 32.34], [-13.43, 2.3, 32.35], [-1.2, 1.58, 31.52], [-12.57, 0.27, 31.52], [-11.26, 2.58, 30.3], [-15.04, 3.87, 30.38], [-0.92, 0.9, 29.54], [-12.27, 0.94, 29.5], [-14.19, 3.21, 29.54], [-10.38, 3.24, 29.46], [-14.17, 1.85, 29.53], [-10.39, 0.03, 29.5], [-13.36, 3.91, 28.69], [-9.52, 2.59, 28.62], [-0.8, 0.26, 27.51], [-12.07, 1.61, 27.46], [-13.09, 3.25, 26.73], [-1.77, 3.05, 26.81], [-11.1, 0.91, 26.74], [-15.03, 0.92, 26.7], [-11.2, 4.13, 26.81], [-14.98, 2.29, 26.74], [-10.13, 1.48, 25.99], [-14.25, 0.25, 25.81], [-3.86, 0.19, 44.42], [-7.65, 1.65, 44.42], [-8.61, 3.14, 43.55], [-4.82, 3.29, 43.55], [-6.76, 0.94, 43.7], [-2.98, 0.9, 43.7], [-6.75, 4.14, 43.75], [-2.96, 2.29, 43.75], [-5.85, 1.56, 42.84], [-2.07, 0.28, 42.84], [-8.36, 2.56, 41.61], [-4.58, 3.87, 41.6], [-5.6, 0.95, 40.85], [-1.81, 0.89, 40.84], [-3.69, 3.19, 40.8], [-7.47, 3.24, 40.8], [-3.68, 1.83, 40.83], [-7.47, 0.01, 40.83], [-2.81, 3.87, 39.99], [-6.6, 2.57, 39.99], [-5.3, 0.26, 38.83], [-9.08, 1.58, 38.83], [-2.53, 3.22, 38.0], [-6.32, 3.22, 38.0], [-8.2, 0.92, 38.0], [-4.42, 0.93, 38.01], [-8.21, 4.14, 38.0], [-4.42, 2.3, 38.01], [-7.33, 1.58, 37.18], [-3.55, 0.27, 37.18], [-2.24, 2.56, 36.0], [-6.02, 3.87, 36.0], [-7.04, 0.92, 35.17], [-3.25, 0.93, 35.17], [-5.14, 3.21, 35.17], [-8.93, 3.22, 35.18], [-5.15, 1.84, 35.17], [-8.93, 0.0, 35.18], [-4.27, 3.88, 34.35], [-8.06, 2.56, 34.35], [-6.75, 0.26, 33.17], [-2.96, 1.58, 33.17], [-3.98, 3.22, 32.34], [-7.76, 3.22, 32.34], [-2.08, 0.92, 32.34], [-5.87, 0.93, 32.35], [-2.09, 4.14, 32.34], [-5.87, 2.3, 32.35], [-8.77, 1.58, 31.52], [-5.0, 0.27, 31.52], [-3.71, 2.56, 30.38], [-7.5, 3.89, 30.33], [-8.5, 0.95, 29.46], [-4.71, 0.93, 29.55], [-6.61, 3.22, 29.53], [-2.82, 3.24, 29.6], [-6.6, 1.85, 29.52], [-2.82, 0.01, 29.61], [-5.71, 3.88, 28.72], [-1.91, 2.57, 28.81], [-8.14, 0.24, 27.49], [-4.31, 1.65, 27.62], [-5.42, 3.22, 26.77], [-9.26, 3.24, 26.54], [-3.55, 0.9, 26.75], [-7.24, 0.98, 26.75], [-3.52, 4.13, 26.88], [-7.32, 2.34, 26.75], [-2.83, 1.49, 25.76], [-6.21, 0.42, 26.02]], "relaxed_positions_A": [[-12.11, 1.64, 6.78], [-10.59, 2.24, 7.76], [-12.11, 3.31, 8.6], [-10.59, 0.95, 9.22], [-12.11, 0.0, 10.1], [-10.59, 3.66, 10.98], [-12.11, 1.37, 11.5], [-10.59, 2.29, 12.4], [-12.11, 3.2, 13.31], [-10.59, 0.9, 13.79], [-12.11, 0.0, 14.7], [-10.59, 3.68, 15.6], [-12.11, 1.39, 16.09], [-10.59, 2.29, 16.99], [-12.11, 3.2, 17.9], [-10.59, 0.9, 18.38], [-12.11, 0.0, 19.28], [-10.59, 3.64, 20.09], [-12.11, 1.34, 20.68], [-10.59, 2.32, 21.48], [-12.09, 3.29, 22.25], [-10.7, 1.09, 22.98], [-12.03, 4.43, 23.78], [-10.43, 3.66, 24.48], [-9.08, 1.64, 6.78], [-7.57, 2.24, 7.76], [-9.08, 3.31, 8.6], [-7.57, 0.95, 9.22], [-9.08, 0.0, 10.1], [-7.57, 3.66, 10.98], [-9.08, 1.37, 11.5], [-7.57, 2.29, 12.4], [-9.08, 3.2, 13.31], [-7.57, 0.9, 13.79], [-9.08, 0.0, 14.7], [-7.57, 3.68, 15.6], [-9.08, 1.39, 16.09], [-7.57, 2.29, 16.99], [-9.08, 3.2, 17.9], [-7.57, 0.9, 18.38], [-9.08, 0.0, 19.28], [-7.56, 3.65, 20.12], [-9.06, 1.32, 20.74], [-7.54, 2.34, 21.56], [-9.08, 3.36, 22.26], [-7.57, 1.13, 23.13], [-9.15, 0.16, 23.64], [-7.97, 3.75, 24.72], [-6.05, 1.64, 6.78], [-4.54, 2.24, 7.76], [-6.05, 3.31, 8.6], [-4.54, 0.95, 9.22], [-6.05, 0.0, 10.1], [-4.54, 3.66, 10.98], [-6.05, 1.37, 11.5], [-4.54, 2.29, 12.4], [-6.05, 3.2, 13.31], [-4.54, 0.9, 13.79], [-6.05, 0.0, 14.7], [-4.54, 3.68, 15.6], [-6.05, 1.39, 16.09], [-4.54, 2.29, 16.99], [-6.05, 3.2, 17.9], [-4.54, 0.9, 18.38], [-6.05, 0.0, 19.28], [-4.54, 3.66, 20.21], [-6.03, 1.37, 20.75], [-4.54, 2.34, 21.72], [-6.12, 3.34, 22.47], [-4.61, 0.99, 23.23], [-6.18, 4.57, 24.04], [-4.74, 3.42, 24.71], [-3.03, 1.64, 6.78], [-1.51, 2.24, 7.76], [-3.03, 3.31, 8.6], [-1.51, 0.95, 9.22], [-3.03, 0.0, 10.1], [-1.51, 3.66, 10.98], [-3.03, 1.37, 11.5], [-1.51, 2.29, 12.4], [-3.03, 3.2, 13.31], [-1.51, 0.9, 13.79], [-3.03, 0.0, 14.7], [-1.51, 3.68, 15.6], [-3.03, 1.39, 16.09], [-1.51, 2.29, 16.99], [-3.03, 3.2, 17.9], [-1.51, 0.9, 18.38], [-3.03, 0.0, 19.28], [-1.51, 3.66, 20.22], [-3.04, 1.37, 20.79], [-1.53, 2.31, 21.69], [-3.02, 3.29, 22.59], [-1.45, 0.97, 23.17], [-3.06, 0.11, 24.11], [-1.5, 3.71, 24.85], [-0.0, 1.64, 6.78], [-13.62, 2.24, 7.76], [-0.0, 3.31, 8.6], [-13.62, 0.95, 9.22], [-0.0, 0.0, 10.1], [-13.62, 3.66, 10.98], [-15.13, 1.37, 11.5], [-13.62, 2.29, 12.4], [0.0, 3.2, 13.31], [-13.62, 0.9, 13.79], [0.0, 0.0, 14.7], [-13.62, 3.68, 15.6], [0.0, 1.39, 16.09], [-13.62, 2.29, 16.99], [0.0, 3.2, 17.9], [-13.62, 0.9, 18.38], [0.0, 0.0, 19.28], [-13.64, 3.64, 20.17], [-0.02, 1.35, 20.75], [-13.63, 2.24, 21.6], [-15.08, 3.18, 22.57], [-13.57, 0.83, 23.08], [-15.06, 4.51, 24.0], [-13.01, 3.03, 24.67], [-11.43, 0.18, 44.42], [-0.09, 1.64, 44.41], [-1.05, 3.13, 43.54], [-12.39, 3.28, 43.54], [-14.33, 0.93, 43.7], [-10.55, 0.9, 43.69], [-14.32, 4.13, 43.75], [-10.53, 2.28, 43.74], [-13.42, 1.55, 42.84], [-9.64, 0.27, 42.83], [-0.8, 2.55, 41.6], [-12.15, 3.86, 41.6], [-13.17, 0.94, 40.84], [-9.38, 0.88, 40.84], [-11.26, 3.18, 40.79], [-15.04, 3.23, 40.79], [-11.26, 1.82, 40.82], [-15.04, 0.0, 40.82], [-10.39, 3.86, 39.99], [-14.17, 2.56, 39.99], [-12.87, 0.25, 38.82], [-1.52, 1.57, 38.82], [-10.1, 3.21, 38.0], [-13.89, 3.21, 38.0], [-0.64, 0.91, 38.0], [-12.0, 0.92, 38.0], [-0.65, 4.13, 37.99], [-11.99, 2.29, 38.0], [-14.9, 1.57, 37.17], [-11.13, 0.26, 37.17], [-9.81, 2.55, 35.99], [-13.59, 3.86, 35.99], [-14.61, 0.92, 35.17], [-10.83, 0.92, 35.17], [-12.72, 3.2, 35.17], [-1.37, 3.21, 35.17], [-12.72, 1.83, 35.16], [-1.36, -0.01, 35.17], [-11.84, 3.87, 34.34], [-0.5, 2.55, 34.34], [-14.32, 0.25, 33.16], [-10.53, 1.57, 33.16], [-11.55, 3.21, 32.34], [-0.2, 3.21, 32.34], [-9.66, 0.91, 32.34], [-13.44, 0.92, 32.34], [-9.66, 4.13, 32.33], [-13.44, 2.29, 32.34], [-1.21, 1.57, 31.51], [-12.57, 0.26, 31.51], [-11.26, 2.57, 30.3], [-15.04, 3.86, 30.37], [-0.92, 0.89, 29.54], [-12.27, 0.93, 29.49], [-14.19, 3.2, 29.53], [-10.39, 3.23, 29.46], [-14.17, 1.84, 29.52], [-10.38, 0.02, 29.49], [-13.36, 3.9, 28.69], [-9.52, 2.58, 28.62], [-0.79, 0.25, 27.5], [-12.06, 1.6, 27.45], [-13.09, 3.23, 26.73], [-1.77, 3.03, 26.81], [-11.09, 0.89, 26.73], [-15.03, 0.91, 26.69], [-11.2, 4.11, 26.8], [-14.98, 2.28, 26.73], [-10.12, 1.46, 25.98], [-14.23, 0.24, 25.81], [-3.86, 0.18, 44.42], [-7.65, 1.64, 44.41], [-8.61, 3.13, 43.54], [-4.83, 3.28, 43.54], [-6.77, 0.93, 43.7], [-2.98, 0.9, 43.69], [-6.75, 4.13, 43.75], [-2.97, 2.28, 43.74], [-5.85, 1.55, 42.84], [-2.07, 0.27, 42.83], [-8.37, 2.55, 41.6], [-4.59, 3.86, 41.6], [-5.6, 0.94, 40.84], [-1.82, 0.88, 40.84], [-3.69, 3.18, 40.79], [-7.48, 3.23, 40.79], [-3.69, 1.82, 40.82], [-7.48, 0.0, 40.82], [-2.82, 3.86, 39.99], [-6.6, 2.56, 39.99], [-5.31, 0.25, 38.82], [-9.09, 1.57, 38.82], [-2.54, 3.21, 38.0], [-6.32, 3.21, 38.0], [-8.21, 0.91, 38.0], [-4.43, 0.92, 38.0], [-8.22, 4.13, 37.99], [-4.43, 2.29, 38.0], [-7.33, 1.57, 37.17], [-3.56, 0.26, 37.17], [-2.25, 2.55, 35.99], [-6.02, 3.86, 35.99], [-7.04, 0.92, 35.17], [-3.26, 0.92, 35.17], [-5.15, 3.2, 35.17], [-8.94, 3.21, 35.17], [-5.16, 1.83, 35.16], [-8.93, -0.01, 35.17], [-4.27, 3.87, 34.34], [-8.07, 2.55, 34.34], [-6.75, 0.25, 33.16], [-2.96, 1.57, 33.16], [-3.98, 3.21, 32.34], [-7.77, 3.21, 32.34], [-2.09, 0.91, 32.34], [-5.88, 0.92, 32.34], [-2.1, 4.13, 32.33], [-5.87, 2.29, 32.34], [-8.78, 1.57, 31.51], [-5.01, 0.26, 31.51], [-3.71, 2.55, 30.37], [-7.5, 3.88, 30.32], [-8.5, 0.94, 29.46], [-4.71, 0.92, 29.55], [-6.61, 3.21, 29.52], [-2.81, 3.23, 29.6], [-6.6, 1.84, 29.51], [-2.81, 0.01, 29.6], [-5.71, 3.87, 28.71], [-1.91, 2.56, 28.8], [-8.13, 0.23, 27.49], [-4.3, 1.64, 27.62], [-5.41, 3.2, 26.76], [-9.25, 3.23, 26.54], [-3.55, 0.9, 26.74], [-7.23, 0.97, 26.75], [-3.52, 4.12, 26.86], [-7.32, 2.33, 26.74], [-2.82, 1.49, 25.74], [-6.2, 0.42, 26.02]], "largest_force_eV_per_A": 0.065}, "notes_on_the_results": {"warnings": ["The crystals have begun to react or mix, and the values include that. These atoms have lost at least half of their shortest bonds to their own crystal, and are bonded to the other: 1 F of MgF₂ (from Mg to Sc)."]}, "run_times": ["structure search with the learned potential PET-MAD and D3 (260 atoms): 551 s on 16 vCPUs (Intel Xeon).", "r²SCAN+rVV10 potentials and edges of a bulk crystal in our DFT code, 2 runs (6 to 10 atoms): 3 to 5 s each on 16 vCPUs (AMD EPYC).", "HSE06 band edges of a bulk crystal in our DFT code, 2 runs (6 to 10 atoms): 5 to 11 s each on 16 vCPUs (Intel Xeon).", "r²SCAN+rVV10 relaxation of a slab in our DFT code, 3 runs (120 to 260 atoms): 133 to 717 s each on 16 vCPUs (AMD EPYC, Intel Xeon).", "r²SCAN+rVV10 single point of a slab in our DFT code, 3 runs (120 to 260 atoms): 97 to 369 s each on 16 vCPUs (AMD EPYC)."]}